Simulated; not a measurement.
{"material": "R-3m Ba₂NF(01-12) on P6₃mc BeO(10-10)", "family": "junctions of semiconductors and insulators", "design": {"substrate": "BeO", "film": "Ba2NF", "fit": 1}, "method": "One abrupt interface between two stoichiometric slabs in vacuum, at 0 K, with the film strained to the substrate. Indices are on the axes of each space group's standard setting. Each crystal was relaxed beforehand in r²SCAN+rVV10 in VASP. The learned potential PET-MAD ranked its faces and endings, and with D3 chose the arrangement, and but for magnetic metals and some other magnets set the film's thinning and inner displacements and each slab's far face, which DFT holds as they are. r²SCAN+rVV10 in our DFT code (PAW, 480 eV, dipole correction) relaxed up to 6 Å on each side of the interface, and the same atoms of each slab alone, for up to three pairs of endings. The values are those of the pair with the highest work of separation less the cost of its two cuts, which is the potential's less what the bare slabs gain in DFT. Band edges are those of the unstrained bulk crystals in HSE06, plus any spin–orbit shift from r²SCAN in VASP, lined up by the atoms' potentials in each slab's middle, and followed to the interface along any field there.", "check_against_measurements": {"summary": "The valence offsets were compared with published measurements on 103 pairs, whatever face was measured, and the conduction offsets on 40, many of them derived from measured gaps. They were 0.91 and 0.93 eV off (root mean square). Half of the valence offsets were within 0.38 eV, but 19 missed by over 1 eV, and the worst by 3.9 eV. Sorted afterwards, those with a face that is said to be made neutral by a partly filled plane, or with a warning of a field, did no better than predicting no change, and those with a gap of over 6 eV were about 1.2 eV off. The work and the dipole are unchecked. About a fifth of the library was added after this comparison: most of its magnets, ordered alloys and semimetals, every crystal of over 24 atoms, and those with Pr, Nd or a noble gas.", "properties": {"valence offset": {"bar": "missed, with a mean error in a change of 0.92 eV, against a bar of 0.35 and 1.76 for predicting no change", "least_change_taken_as_resolved": "0.95 eV"}, "conduction offset": {"bar": "missed, with a mean error in a change of 0.70 eV, against a bar of 0.35 and 1.42 for predicting no change", "least_change_taken_as_resolved": "0.95 eV"}}}, "known_limit": "An outer plane is only partly filled on Ba₂NF(01-12) (which keeps Ba of a plane of Ba₂). Such a face's bare levels may be far from a real surface's, and so may the line-up where the crystals hardly bond. The comparison with measurements didn't count these among its partly filled polar planes. Our DFT code often warns that a k-mesh, which is shifted off Γ, lacks the crystal's symmetry. For 107 bulk crystals with that warning, the HSE06 gaps were within 0.1 eV of VASP's. Its effect on the slabs is untested.", "warnings": ["Nothing tests whether the two crystals would react, or whether this interface could be grown. Other faces, endings or oxygen contents can give very different values."], "caution": "Some of these results are doubtful; see the notes after them.", "substrate": {"formula": "BeO", "space_group": "P6_3mc", "lattice_lengths_A": [2.689, 2.689, 4.366], "face": "(10-10)", "cells_in_the_ending": 1, "outer_planes_before_relaxing": "BeO, BeO at 0.8 Å, BeO at 2.3 Å", "hse06_gap_eV": 9.59, "r2scan_rvv10_gap_without_spin_orbit_coupling_eV": 8.51, "spin_orbit_coupling_included": false, "bare_ionisation_energy_eV": 8.48, "bare_electron_affinity_eV": -1.11}, "film": {"formula": "Ba2NF", "space_group": "R-3m", "lattice_lengths_A": [3.977, 3.977, 19.709], "face": "(01-12)", "cells_in_the_ending": 1, "outer_planes_before_relaxing": "Ba, NF at 1.6 Å", "note": "The lattice lengths are the unstrained crystal's, and the bare levels the strained film's.", "hse06_gap_eV": 1.84, "r2scan_rvv10_gap_without_spin_orbit_coupling_eV": 1.1, "spin_orbit_coupling_included": true, "bare_ionisation_energy_eV": 2.21, "bare_electron_affinity_eV": 0.37}, "fit": "3 cells of Ba₂NF(01-12) on 7 of BeO(10-10), with [01-1-1] along [2-423], in 82.2 Å² and 280 atoms; the film is strained by +2.7% and −3.6% in the plane and +0.7% along its normal", "values": {"valence_offset_eV": 6.42, "conduction_offset_eV": -1.33, "work_of_separation_J_per_m2": 0.29, "shortest_distance_across_A": 3.09, "interface_dipole_eV": 0.15, "alignment": "straddling (type I), with the lower conduction edge in Ba₂NF and the higher valence edge in Ba₂NF"}, "standard_errors": {}, "definitions": {"valence_offset_eV": "The film's valence edge less the substrate's.", "conduction_offset_eV": "The film's conduction edge less the substrate's.", "work_of_separation_J_per_m2": "The energy to part the interface into two relaxed slabs, with the film still strained.", "shortest_distance_across_A": "The shortest distance between an atom of the substrate and one of the film.", "interface_dipole_eV": "How far joining raises the film's levels against the substrate's, from where a common vacuum level puts them."}, "search": ["the learned potential PET-MAD, with D3's dispersion, relaxed 32 placings, and has a work of separation of 0.76 J/m² for this one", "BeO ends, before relaxing and in one cell of its face, in BeO, BeO at 0.8 Å, BeO at 2.3 Å", "Ba₂NF ends, before relaxing and in one cell of its face, in Ba, NF at 1.6 Å"], "other_endings": [], "bonding": "shortest distance across 3.09 Å (Ba–O, the film's atom first); contacts within 1.17 times their covalent radii and 0.7 Å of both atoms' shortest: Ba–O 4.9 per nm² at 3.09–3.28 Å, Ba–Be 8.5 per nm² at 3.31–3.61 Å", "structure": {"cell_A": [[-5.377, 4.366, 0.0], [-8.066, -8.732, 0.0], [0.0, 0.0, 53.76]], "symbols": "Be O Be O Be O Be O Be O Be O Be O Be O Be O Be O Be O Be O Be O Be O Be O Be O Be O Be O Be O Be O Be O Be O Be O Be O Be O Be O Be O Be O Be O Be O Be O Be O Be O Be O Be O Be O Be O Be O Be O Be O Be O Be O Be O Be O Be O Be O Be O Be O Be O Be O Be O Be O Be O Be O Be O Be O Be O Be O Be O Be O Be O Be O Be O Be O Be O Be O Be O Be O Be O Be O Be O Be O Be O Be O Be O Be O Be O Be O Be O Be O Be O Be O Be O Be O Be O Be O Be O Be O Be O Be O Be O Be O Be O Be O Be O Be O Be O Be O Ba N F Ba Ba N F Ba Ba N F Ba Ba N F Ba Ba N F Ba Ba N F Ba Ba N F Ba Ba N F Ba Ba N F Ba Ba N F Ba Ba N F Ba Ba N F Ba Ba N F Ba Ba N F Ba Ba N F Ba Ba N F Ba Ba N F Ba Ba N F Ba Ba N F Ba Ba N F Ba Ba N F Ba", "substrate_atoms": 196, "positions_from_the_learned_potential_A": [[-8.07, -0.14, 7.26], [-8.07, -1.62, 7.03], [-9.41, -2.17, 7.67], [-9.41, -3.83, 7.73], [-9.41, -0.02, 9.36], [-9.41, -1.64, 9.32], [-8.07, -2.17, 10.08], [-8.07, -3.83, 10.08], [-8.07, -0.0, 11.64], [-8.07, -1.65, 11.64], [-9.41, -2.18, 12.41], [-9.41, -3.83, 12.41], [-9.41, -0.0, 13.97], [-9.41, -1.65, 13.97], [-8.07, -2.18, 14.74], [-8.07, -3.83, 14.74], [-8.07, -0.0, 16.29], [-8.07, -1.65, 16.29], [-9.41, -2.18, 17.07], [-9.41, -3.83, 17.07], [-4.03, -4.35, 18.61], [-9.42, -1.64, 18.64], [-10.75, -2.2, 19.33], [-10.75, -3.82, 19.41], [-8.07, 0.02, 21.03], [-8.08, -1.64, 20.98], [-9.42, -2.33, 21.45], [-9.4, -3.81, 21.73], [-5.38, -0.14, 7.26], [-5.38, -1.62, 7.03], [-6.72, -2.17, 7.67], [-6.72, -3.83, 7.73], [-6.72, -0.02, 9.36], [-6.72, -1.64, 9.32], [-5.38, -2.17, 10.08], [-5.38, -3.83, 10.08], [-5.38, -0.0, 11.64], [-5.38, -1.65, 11.64], [-6.72, -2.18, 12.41], [-6.72, -3.83, 12.41], [-6.72, -0.0, 13.97], [-6.72, -1.65, 13.97], [-5.38, -2.18, 14.74], [-5.38, -3.83, 14.74], [-5.38, -0.0, 16.29], [-5.38, -1.65, 16.29], [-6.72, -2.18, 17.07], [-6.72, -3.83, 17.07], [-6.72, 0.02, 18.61], [-6.72, -1.64, 18.64], [-8.08, -2.19, 19.32], [-8.06, -3.82, 19.4], [-5.38, 0.03, 21.02], [-5.38, -1.64, 21.0], [-6.74, -2.33, 21.37], [-6.73, -3.79, 21.72], [-5.38, 4.23, 7.26], [-5.38, 2.74, 7.03], [-6.72, 2.2, 7.67], [-6.72, 0.54, 7.73], [-1.34, -0.02, 9.36], [-6.72, 2.72, 9.32], [-5.38, 2.19, 10.08], [-5.38, 0.54, 10.08], [-5.38, 4.37, 11.64], [-5.38, 2.72, 11.64], [-6.72, 2.18, 12.41], [-6.72, 0.53, 12.41], [-1.34, -0.0, 13.97], [-6.72, 2.72, 13.97], [-5.38, 2.18, 14.74], [-5.38, 0.53, 14.74], [-5.38, 4.37, 16.29], [-5.38, 2.72, 16.29], [-6.72, 2.18, 17.07], [-6.72, 0.53, 17.07], [-1.34, 0.01, 18.6], [-6.72, 2.73, 18.64], [-2.68, -2.2, 19.32], [-8.07, 0.54, 19.4], [-8.07, -8.72, 21.03], [-5.39, 2.73, 20.99], [-6.72, 2.03, 21.42], [-6.72, 0.55, 21.69], [-2.69, -0.14, 7.26], [-2.69, -1.62, 7.03], [-4.03, -2.17, 7.67], [-4.04, -3.83, 7.73], [-4.03, -0.02, 9.36], [-4.03, -1.64, 9.32], [-2.69, -2.17, 10.08], [-8.07, 0.54, 10.08], [-2.69, -0.0, 11.64], [-2.69, -1.65, 11.64], [-4.03, -2.18, 12.41], [-4.03, -3.83, 12.41], [-4.03, -0.0, 13.97], [-4.03, -1.65, 13.97], [-2.69, -2.18, 14.74], [-8.07, 0.53, 14.74], [-2.69, -0.0, 16.29], [-2.69, -1.65, 16.29], [-4.03, -2.18, 17.07], [-4.03, -3.83, 17.07], [-4.03, 0.01, 18.6], [-4.03, -1.64, 18.64], [-5.38, -2.2, 19.32], [-5.38, -3.82, 19.41], [-2.69, 0.02, 20.98], [-2.68, -1.63, 20.97], [-4.02, -2.33, 21.35], [-4.04, -3.79, 21.7], [-10.76, -4.51, 7.26], [-10.76, -5.99, 7.03], [-4.03, 2.2, 7.67], [-4.04, 0.54, 7.73], [-12.1, -4.38, 9.36], [-4.03, 2.72, 9.32], [-10.76, -6.54, 10.08], [-2.69, 0.54, 10.08], [-10.75, -4.37, 11.64], [-10.75, -6.02, 11.64], [-4.03, 2.18, 12.41], [-4.03, 0.53, 12.41], [-12.1, -4.37, 13.97], [-4.03, 2.72, 13.97], [-2.69, 2.18, 14.74], [-2.69, 0.53, 14.74], [-10.75, -4.37, 16.29], [-10.75, -6.02, 16.29], [-4.03, 2.18, 17.07], [-4.03, 0.53, 17.07], [-12.1, -4.35, 18.61], [-4.03, 2.73, 18.64], [-5.38, 2.17, 19.33], [-5.37, 0.55, 19.41], [-10.75, -4.35, 21.03], [-10.76, -6.0, 20.99], [-4.04, 2.05, 21.4], [-4.02, 0.57, 21.72], [-8.07, -4.51, 7.26], [-8.07, -5.99, 7.03], [-9.41, -6.54, 7.67], [-1.35, 0.54, 7.73], [-9.41, -4.38, 9.36], [-9.41, -6.01, 9.32], [-8.07, -6.54, 10.08], [-8.07, -8.2, 10.08], [-8.07, -4.37, 11.64], [-8.07, -6.02, 11.64], [-9.41, -6.55, 12.41], [-1.34, 0.53, 12.41], [-9.41, -4.37, 13.97], [-9.41, -6.02, 13.97], [-8.07, -6.55, 14.74], [-8.07, -8.2, 14.74], [-8.07, -4.37, 16.29], [-8.07, -6.02, 16.29], [-9.41, -6.55, 17.07], [-1.34, 0.53, 17.07], [-9.41, -4.35, 18.61], [-9.41, -6.01, 18.65], [-2.69, 2.17, 19.32], [-2.69, 0.55, 19.4], [-8.07, -4.33, 20.99], [-8.06, -6.0, 21.01], [-9.41, -6.7, 21.37], [-1.36, 0.57, 21.72], [-5.38, -4.51, 7.26], [-10.76, -1.62, 7.03], [-6.72, -6.54, 7.67], [-12.1, -3.83, 7.73], [-6.72, -4.38, 9.36], [-6.72, -6.01, 9.32], [-10.76, -2.17, 10.08], [-10.75, -3.83, 10.08], [-5.38, -4.37, 11.64], [-10.75, -1.65, 11.64], [-6.72, -6.55, 12.41], [-12.1, -3.83, 12.41], [-6.72, -4.37, 13.97], [-6.72, -6.02, 13.97], [-10.75, -2.18, 14.74], [-10.75, -3.83, 14.74], [-5.38, -4.37, 16.29], [-10.75, -1.65, 16.29], [-6.72, -6.55, 17.07], [-12.1, -3.83, 17.07], [-6.72, -4.35, 18.61], [-6.72, -6.01, 18.65], [-8.06, -6.57, 19.31], [-8.07, -8.19, 19.41], [-5.37, -4.35, 21.02], [-10.75, -1.64, 21.0], [-6.71, -6.71, 21.39], [-12.1, -3.81, 21.69], [-7.79, -0.25, 46.73], [-8.45, -2.34, 45.44], [-3.91, -3.23, 45.1], [-5.98, -1.81, 44.04], [-9.75, -1.11, 43.5], [-7.52, -0.42, 41.99], [-6.45, -4.08, 42.29], [-8.13, -2.68, 40.5], [-3.71, -3.39, 40.4], [-9.72, -1.22, 38.81], [-5.68, -1.95, 38.81], [-7.66, -0.52, 37.22], [-5.93, -4.13, 37.12], [-3.87, -3.42, 35.53], [-7.91, -2.69, 35.53], [-7.2, 1.65, 33.95], [-5.46, -1.96, 33.85], [-6.09, -4.16, 32.26], [-7.44, -0.52, 32.26], [-4.04, -3.46, 30.68], [-7.69, -2.71, 30.58], [-5.59, -2.08, 29.19], [-9.39, -1.29, 28.85], [-3.4, -1.39, 27.6], [-7.17, -0.65, 27.0], [-4.73, -0.18, 25.82], [-3.86, -3.6, 26.04], [-5.33, -2.27, 24.38], [-10.48, -3.16, 46.73], [-11.14, -5.25, 45.44], [-6.6, -6.15, 45.1], [-8.67, -4.72, 44.04], [-12.44, -4.02, 43.5], [-10.21, -3.33, 41.99], [-9.14, -6.99, 42.29], [-10.82, -5.59, 40.5], [-6.4, -6.3, 40.4], [-12.4, -4.13, 38.81], [-8.37, -4.86, 38.81], [-10.35, -3.43, 37.22], [-8.62, -7.04, 37.12], [-6.56, -6.33, 35.53], [-10.6, -5.6, 35.53], [-9.88, -1.26, 33.95], [-8.15, -4.87, 33.85], [-8.78, -7.07, 32.26], [-10.13, -3.43, 32.26], [-6.73, -6.37, 30.68], [-10.38, -5.62, 30.58], [-8.27, -4.99, 29.14], [-12.04, -4.19, 28.81], [-6.1, -4.28, 27.57], [-9.89, -3.58, 26.95], [-7.36, -3.04, 25.68], [-6.54, -6.47, 26.01], [-8.01, -5.07, 24.28], [-5.1, 2.66, 46.73], [-5.76, 0.57, 45.44], [-1.23, -0.32, 45.1], [-3.3, 1.1, 44.04], [-7.06, 1.8, 43.5], [-4.83, 2.49, 41.99], [-3.76, -1.17, 42.29], [-5.44, 0.23, 40.5], [-1.02, -0.48, 40.4], [-7.03, 1.69, 38.81], [-3.0, 0.96, 38.81], [-4.97, 2.4, 37.22], [-3.24, -1.22, 37.12], [-1.18, -0.51, 35.53], [-5.22, 0.22, 35.53], [-12.57, -4.17, 33.95], [-2.78, 0.95, 33.85], [-3.41, -1.25, 32.26], [-4.75, 2.39, 32.26], [-1.35, -0.55, 30.68], [-5.0, 0.2, 30.58], [-2.89, 0.85, 29.16], [-6.65, 1.61, 28.85], [-8.76, -7.17, 27.53], [-4.49, 2.22, 27.0], [-10.04, -5.95, 25.64], [-1.16, -0.73, 26.07], [-2.63, 0.61, 24.39]], "relaxed_positions_A": [[-8.07, -0.14, 7.26], [-8.07, -1.62, 7.03], [-9.41, -2.17, 7.67], [-9.41, -3.83, 7.73], [-9.41, -0.02, 9.36], [-9.41, -1.64, 9.32], [-8.07, -2.17, 10.08], [-8.07, -3.83, 10.08], [-8.07, -0.0, 11.64], [-8.07, -1.65, 11.64], [-9.41, -2.18, 12.41], [-9.41, -3.83, 12.41], [-9.41, -0.0, 13.97], [-9.41, -1.65, 13.97], [-8.07, -2.18, 14.74], [-8.07, -3.83, 14.74], [-8.07, -0.0, 16.29], [-8.07, -1.65, 16.29], [-9.41, -2.18, 17.07], [-9.41, -3.83, 17.07], [-4.03, -4.36, 18.64], [-9.41, -1.65, 18.63], [-10.75, -2.2, 19.37], [-10.75, -3.83, 19.39], [-8.07, 0.01, 21.07], [-8.07, -1.65, 20.98], [-9.41, -2.32, 21.52], [-9.4, -3.82, 21.7], [-5.38, -0.14, 7.26], [-5.38, -1.62, 7.03], [-6.72, -2.17, 7.67], [-6.72, -3.83, 7.73], [-6.72, -0.02, 9.36], [-6.72, -1.64, 9.32], [-5.38, -2.17, 10.08], [-5.38, -3.83, 10.08], [-5.38, -0.0, 11.64], [-5.38, -1.65, 11.64], [-6.72, -2.18, 12.41], [-6.72, -3.83, 12.41], [-6.72, -0.0, 13.97], [-6.72, -1.65, 13.97], [-5.38, -2.18, 14.74], [-5.38, -3.83, 14.74], [-5.38, -0.0, 16.29], [-5.38, -1.65, 16.29], [-6.72, -2.18, 17.07], [-6.72, -3.83, 17.07], [-6.72, 0.01, 18.64], [-6.72, -1.65, 18.63], [-8.07, -2.19, 19.36], [-8.07, -3.83, 19.39], [-5.38, 0.02, 21.06], [-5.38, -1.65, 21.0], [-6.73, -2.32, 21.45], [-6.73, -3.81, 21.68], [-5.38, 4.23, 7.26], [-5.38, 2.74, 7.03], [-6.72, 2.2, 7.67], [-6.72, 0.54, 7.73], [-1.34, -0.02, 9.36], [-6.72, 2.72, 9.32], [-5.38, 2.19, 10.08], [-5.38, 0.54, 10.08], [-5.38, 4.37, 11.64], [-5.38, 2.72, 11.64], [-6.72, 2.18, 12.41], [-6.72, 0.53, 12.41], [-1.34, -0.0, 13.97], [-6.72, 2.72, 13.97], [-5.38, 2.18, 14.74], [-5.38, 0.53, 14.74], [-5.38, 4.37, 16.29], [-5.38, 2.72, 16.29], [-6.72, 2.18, 17.07], [-6.72, 0.53, 17.07], [-1.34, 0.01, 18.63], [-6.72, 2.72, 18.63], [-2.68, -2.2, 19.36], [-8.07, 0.54, 19.39], [-8.07, -8.72, 21.06], [-5.38, 2.72, 20.99], [-6.72, 2.04, 21.51], [-6.72, 0.55, 21.68], [-2.69, -0.14, 7.26], [-2.69, -1.62, 7.03], [-4.03, -2.17, 7.67], [-4.04, -3.83, 7.73], [-4.03, -0.02, 9.36], [-4.03, -1.64, 9.32], [-2.69, -2.17, 10.08], [-8.07, 0.54, 10.08], [-2.69, -0.0, 11.64], [-2.69, -1.65, 11.64], [-4.03, -2.18, 12.41], [-4.03, -3.83, 12.41], [-4.03, -0.0, 13.97], [-4.03, -1.65, 13.97], [-2.69, -2.18, 14.74], [-8.07, 0.53, 14.74], [-2.69, -0.0, 16.29], [-2.69, -1.65, 16.29], [-4.03, -2.18, 17.07], [-4.03, -3.83, 17.07], [-4.03, 0.01, 18.64], [-4.03, -1.65, 18.63], [-5.38, -2.2, 19.36], [-5.38, -3.83, 19.39], [-2.69, 0.02, 21.02], [-2.68, -1.65, 20.98], [-4.02, -2.31, 21.48], [-4.04, -3.8, 21.69], [-10.76, -4.51, 7.26], [-10.76, -5.99, 7.03], [-4.03, 2.2, 7.67], [-4.04, 0.54, 7.73], [-12.1, -4.38, 9.36], [-4.03, 2.72, 9.32], [-10.76, -6.54, 10.08], [-2.69, 0.54, 10.08], [-10.75, -4.37, 11.64], [-10.75, -6.02, 11.64], [-4.03, 2.18, 12.41], [-4.03, 0.53, 12.41], [-12.1, -4.37, 13.97], [-4.03, 2.72, 13.97], [-2.69, 2.18, 14.74], [-2.69, 0.53, 14.74], [-10.75, -4.37, 16.29], [-10.75, -6.02, 16.29], [-4.03, 2.18, 17.07], [-4.03, 0.53, 17.07], [-12.1, -4.35, 18.64], [-4.03, 2.72, 18.63], [-5.38, 2.17, 19.37], [-5.37, 0.54, 19.39], [-10.75, -4.36, 21.07], [-10.75, -6.01, 20.98], [-4.03, 2.07, 21.5], [-4.02, 0.57, 21.7], [-8.07, -4.51, 7.26], [-8.07, -5.99, 7.03], [-9.41, -6.54, 7.67], [-1.35, 0.54, 7.73], [-9.41, -4.38, 9.36], [-9.41, -6.01, 9.32], [-8.07, -6.54, 10.08], [-8.07, -8.2, 10.08], [-8.07, -4.37, 11.64], [-8.07, -6.02, 11.64], [-9.41, -6.55, 12.41], [-1.34, 0.53, 12.41], [-9.41, -4.37, 13.97], [-9.41, -6.02, 13.97], [-8.07, -6.55, 14.74], [-8.07, -8.2, 14.74], [-8.07, -4.37, 16.29], [-8.07, -6.02, 16.29], [-9.41, -6.55, 17.07], [-1.34, 0.53, 17.07], [-9.41, -4.36, 18.63], [-9.41, -6.02, 18.63], [-2.69, 2.17, 19.37], [-2.69, 0.54, 19.39], [-8.07, -4.35, 21.02], [-8.06, -6.01, 20.98], [-9.41, -6.67, 21.5], [-1.35, 0.56, 21.69], [-5.38, -4.51, 7.26], [-10.76, -1.62, 7.03], [-6.72, -6.54, 7.67], [-12.1, -3.83, 7.73], [-6.72, -4.38, 9.36], [-6.72, -6.01, 9.32], [-10.76, -2.17, 10.08], [-10.75, -3.83, 10.08], [-5.38, -4.37, 11.64], [-10.75, -1.65, 11.64], [-6.72, -6.55, 12.41], [-12.1, -3.83, 12.41], [-6.72, -4.37, 13.97], [-6.72, -6.02, 13.97], [-10.75, -2.18, 14.74], [-10.75, -3.83, 14.74], [-5.38, -4.37, 16.29], [-10.75, -1.65, 16.29], [-6.72, -6.55, 17.07], [-12.1, -3.83, 17.07], [-6.72, -4.36, 18.63], [-6.72, -6.02, 18.63], [-8.07, -6.57, 19.36], [-8.07, -8.2, 19.39], [-5.37, -4.36, 21.05], [-10.75, -1.65, 21.0], [-6.72, -6.69, 21.48], [-12.1, -3.81, 21.67], [-7.84, -0.24, 46.82], [-8.51, -2.33, 45.53], [-3.97, -3.23, 45.19], [-6.04, -1.8, 44.13], [-9.81, -1.1, 43.59], [-7.57, -0.41, 42.08], [-6.51, -4.07, 42.38], [-8.18, -2.68, 40.59], [-3.76, -3.38, 40.49], [-9.77, -1.21, 38.9], [-5.74, -1.94, 38.9], [-7.72, -0.51, 37.32], [-5.99, -4.12, 37.22], [-3.93, -3.41, 35.63], [-7.96, -2.68, 35.62], [-7.25, 1.66, 34.04], [-5.52, -1.96, 33.94], [-6.15, -4.15, 32.35], [-7.49, -0.52, 32.35], [-4.1, -3.45, 30.77], [-7.74, -2.7, 30.67], [-5.68, -2.03, 29.16], [-9.4, -1.3, 28.84], [-3.39, -1.39, 27.73], [-7.16, -0.62, 27.19], [-4.7, -0.2, 25.85], [-3.9, -3.58, 26.14], [-5.33, -2.22, 24.51], [-10.53, -3.16, 46.82], [-11.19, -5.25, 45.53], [-6.66, -6.14, 45.19], [-8.73, -4.71, 44.13], [-12.5, -4.01, 43.59], [-10.26, -3.32, 42.08], [-9.2, -6.98, 42.38], [-10.87, -5.59, 40.59], [-6.45, -6.29, 40.49], [-12.46, -4.12, 38.9], [-8.43, -4.85, 38.9], [-10.41, -3.42, 37.32], [-8.67, -7.04, 37.22], [-6.62, -6.32, 35.63], [-10.65, -5.6, 35.62], [-9.94, -1.25, 34.04], [-8.21, -4.87, 33.94], [-8.84, -7.06, 32.35], [-10.18, -3.43, 32.35], [-6.78, -6.36, 30.77], [-10.43, -5.61, 30.67], [-8.35, -4.93, 29.11], [-12.03, -4.16, 28.82], [-6.1, -4.27, 27.67], [-9.88, -3.55, 27.14], [-7.4, -3.03, 25.71], [-6.56, -6.45, 26.07], [-8.02, -5.06, 24.4], [-5.15, 2.67, 46.82], [-5.82, 0.58, 45.53], [-1.28, -0.32, 45.19], [-3.35, 1.11, 44.13], [-7.12, 1.81, 43.59], [-4.88, 2.5, 42.08], [-3.82, -1.16, 42.38], [-5.49, 0.23, 40.59], [-1.07, -0.47, 40.49], [-7.08, 1.7, 38.9], [-3.05, 0.97, 38.9], [-5.03, 2.4, 37.32], [-3.3, -1.21, 37.22], [-1.24, -0.5, 35.63], [-5.27, 0.23, 35.62], [-12.63, -4.16, 34.04], [-2.83, 0.95, 33.94], [-3.46, -1.24, 32.35], [-4.81, 2.39, 32.35], [-1.41, -0.54, 30.77], [-5.05, 0.21, 30.67], [-2.96, 0.91, 29.16], [-6.64, 1.6, 28.86], [-8.75, -7.17, 27.63], [-4.46, 2.24, 27.16], [-10.06, -6.0, 25.65], [-1.18, -0.74, 26.2], [-2.61, 0.54, 24.51]], "largest_force_eV_per_A": 0.019}, "notes_on_the_results": {"warnings": ["Alone, the slab of Ba₂NF has states deep in its gap, as a face that isn't fully reconstructed does. Its bare levels, the dipole and the work may therefore be far from a real surface's."]}, "run_times": ["structure search with the learned potential PET-MAD and D3 (280 atoms): 855 s on 16 vCPUs (AMD EPYC).", "r²SCAN+rVV10 potentials and edges of a bulk crystal in our DFT code, 2 runs (4 atoms): 3 to 5 s each on 16 vCPUs (AMD EPYC).", "HSE06 band edges of a bulk crystal in our DFT code, 2 runs (4 atoms): 4 to 5 s each on 16 vCPUs (AMD EPYC).", "r²SCAN+rVV10 relaxation of a slab in our DFT code, 3 runs (84 to 280 atoms): 335 to 5,069 s each on 16 vCPUs (AMD EPYC, Intel Xeon).", "r²SCAN+rVV10 single point of a slab in our DFT code, 2 runs (84 to 280 atoms): 439 to 1,558 s each on 16 vCPUs (AMD EPYC).", "r²SCAN+rVV10 relaxation of a slab in our DFT code (196 atoms): 112 s on 16 vCPUs (Intel Xeon).", "r²SCAN+rVV10 single point of a slab in our DFT code (196 atoms): 57 s on 16 vCPUs (AMD EPYC)."]}